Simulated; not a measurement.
{"formula": "Pt4AlSi", "space_group": "P4/mmm", "property": "orbital make-up of the electronic states", "method": {"name": "r²SCAN, with Löwdin's projections of the states", "program": "our DFT code", "known_error": "In our tests on 61 crystals, our DFT code and VASP agreed within 0.05 eV on a centre and 1 point on a share nine times in ten, but another choice of orbitals often changes a share by 10 to 60% of itself, and typically moves a centre by 0.1 eV, or by 0.3 for an early metal's d and 0.7 for a metal's p."}, "notes": ["Our DFT code projects the states on free atoms' orbitals, made orthogonal by Löwdin's method, and our own script averages over energy, so counts and shares are approximate.", "A shell's centre is the mean energy of the middle 80% of its filled states, over all its element's atoms, and its marks are the means around their 10% and 90% points. Its count includes its share of the bonds, so a formally empty shell has one too.", "Energies are from the Fermi level, and states are counted down to −12 eV, or −17 for Al 3p and Si 3p. A shell may have gaps between its marks, so its centre is a mean and needn't be a level. Weight in a distant band can pull a mark far out, and the centre too.", "Densities of states are of both spins, and are converged to about 5%, except beside narrow peaks and in dips. Those at the Fermi level are averaged over about 0.1 eV, so beside a steep edge they take in its tail.", "The rest of the states lies in shells that aren't named, such as most elements' outer s, or in no orbital, as between the atoms. Most metals' empty p shells aren't projected on, so their neighbours' counts and shares take in part of that weight.", "These states are calculated without spin–orbit coupling, which would split Pt 5d."], "values": {"filled_shells": {"Pt 5d": {"electrons_per_atom": 9.0, "centre_eV": -4.06, "lower_mark_eV": -6.5, "upper_mark_eV": -2.0}, "Al 3p": {"electrons_per_atom": 2.2, "centre_eV": -4.67, "lower_mark_eV": -7.6, "upper_mark_eV": -1.3}, "Si 3p": {"electrons_per_atom": 2.7, "centre_eV": -5.59, "lower_mark_eV": -7.7, "upper_mark_eV": -1.6}}, "states_at_the_fermi_level_per_eV_per_atom": 0.14, "mean_states_per_eV_per_atom_in_ranges_from_the_fermi_level": {"−1.5 to 0 eV": 0.3, "−0.3 to 0 eV": 0.14, "0 to 0.3 eV": 0.15, "0 to 1.5 eV": 0.35}, "shares_at_the_fermi_level_percent": {"Pt 5d": 40, "Si 3p": 20, "Al 3p": 14, "the rest": 27}, "states_at_the_fermi_level_per_eV_per_atom_of_its_element": {"Pt 5d": 0.081, "Al 3p": 0.11, "Si 3p": 0.16}}, "structure": {"cell": {"a": 4.045, "c": 5.736}, "sites": [["Pt", "4i", 0, 0.5, 0.2553], ["Al", "1a", 0, 0, 0], ["Si", "1d", 0.5, 0.5, 0.5]], "relaxed_in": "r²SCAN", "starting_structure": "a guess, made by putting other elements into another crystal's structure, and relaxing or resizing it with learned potentials"}, "ground_state": {"method": "r²SCAN", "program": "our DFT code", "energy_above_hull_meV_per_atom": 0, "magnetic_order": "none"}, "notes_on_the_results": {"notes": ["Within 1.5 eV of the Fermi level the density of states, per eV and atom and averaged over about 0.1 eV, is highest (0.51) at +0.70 eV. Within 1.5 eV of the Fermi level it is lowest (0.14) at the Fermi level."]}, "run_times": {"this_property": ["Our DFT code, r²SCAN single point with density of states (6 atoms, 486 k-points, 3,072-point k-mesh for the density of states): 28 s on 4 vCPUs (AMD EPYC)."]}}